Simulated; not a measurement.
{"series": "The size of Fe on a site of Hf in crystals with a gap, at the charge -2", "what_changes": "the host", "about": "These values are gathered from the members' own records, and the series may have further members that aren't given here. A pair of members is compared in the methods that have both. The methods disagree on it if two put it in opposite orders, each by more than any stated margin, and it's otherwise too close to tell if one is within that margin. Signs are counted likewise. A percentage is null where the mean size is within the margin. Agreement between methods doesn't show that they're right.", "quantities": [{"quantity": "the relaxation volume with the Fermi level tied to the valence band's edge, in Å³", "methods_and_checks": ["Plane-wave PAW DFT, from supercells' stresses, with each method on its own lattice. Against measurements, and as a share of their mean size, HSE06 missed the volumes of 12 dopants in Si, Ge, GaAs and diamond by 20% on average, the pressure shifts of 16 levels in Si, Ge, GaAs and InP by 19%, and the traceless dipoles of 6 defects in Si and diamond by 26%, with every clear sign right. Most of those levels' shifts are largely the band's own. No other host was checked, and so no oxide or nitride."], "members": [{"member": "monoclinic HfO2", "HSE06": 3.0, "DD-r²SCAN": 4.5, "r²SCAN": 3.8}, {"member": "polar Hf0.5Zr0.5O2 with its cations ordered", "HSE06": 3.6, "DD-r²SCAN": 3.7, "r²SCAN": 3.4}, {"member": "zircon-type HfSiO4", "HSE06": 4.6, "DD-r²SCAN": 4.2, "r²SCAN": 4.1}], "agreement": {"margin": 0.7, "all methods": {"on_each_member's_sign": {"agree": 3, "disagree": 0}, "on_each_pair's_order": {"agree": 0, "disagree": 0, "too_close_to_tell": 3}}, "DD-r²SCAN against HSE06": {"on_each_member's_sign": {"agree": 3, "disagree": 0}, "on_each_pair's_order": {"agree": 0, "disagree": 0, "too_close_to_tell": 3}, "mean_difference": 0.4, "mean_absolute_difference_as_percent_of_the_mean_size": 17.9, "mean_absolute_difference_in_changes_between_members_as_percent_of_their_mean_size": 118.8}, "r²SCAN against HSE06": {"on_each_member's_sign": {"agree": 3, "disagree": 0}, "on_each_pair's_order": {"agree": 0, "disagree": 0, "too_close_to_tell": 3}, "mean_difference": 0.0333, "mean_absolute_difference_as_percent_of_the_mean_size": 13.4, "mean_absolute_difference_in_changes_between_members_as_percent_of_their_mean_size": 81.3}}}]}